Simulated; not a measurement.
{"series": "Adsorption of the hydrogen halides on Si(100)-(2×1), with one Cl on each dimer atom, beyond DFT", "what_changes": "the halogen", "about": "These values are gathered from the members' own records, and the series may have further members that aren't given here. A pair of members is compared in the methods that have both. The methods disagree on it if two put it in opposite orders, each by more than any stated margin, and it's otherwise too close to tell if one is within that margin. Signs are counted likewise. A percentage is null where the mean size is within the margin. Agreement between methods doesn't show that they're right.", "quantities": [{"quantity": "adsorption energy, in eV", "methods_and_checks": ["Plane-wave PAW DFT, with one adsorbate in a periodic slab's cell. A learned potential proposed the poses, r²SCAN+rVV10 relaxed the best, and the other functionals took its lowest structure, which they relaxed again on metals and left as it was elsewhere, so another form may be lower in them. Each value is for the lowest structure found in which the adsorbate stays whole, counted from the clean slab and the free adsorbate, and is negative for binding. A member that reacted in every start, or in effect in its lowest structure, is missing. Reactions weren't searched for and no barrier was calculated, so a member with no remark on a lower product may be only metastable too. Members can also differ in their cell, as each one's coverage shows, and unlike surfaces in their slab's thickness and in how fully they're ended. The methods beyond DFT are single points on r²SCAN+rVV10's structures. The RPA takes the whole slab and PBEsol's orbitals, and rSE adds renormalised single excitations. A CCSD(T)-corrected value is RPA+rSE's on the slab, or failing that r²SCAN+rVV10's, plus CCSD(T)'s difference from it on a capped cluster."], "members": [{"member": "HF", "note": "0.8 per nm²; hydrogen-bonded, reaching below the outermost atoms; in r²SCAN+rVV10 its class is unchecked against measurements; in CCSD(T) its class is unchecked against measurements", "CCSD(T)-corrected": -0.18, "RPA+rSE": -0.28, "RPA": -0.1, "r²SCAN+rVV10": -0.3, "rev-vdW-DF2": -0.21, "RPBE-D3": -0.07, "HSE06-D3": -0.17, "ωB97M-V": -0.3}, {"member": "HCl", "note": "0.8 per nm²; no bond to the surface; in r²SCAN+rVV10 its class is unchecked against measurements; in CCSD(T) its class is unchecked against measurements", "CCSD(T)-corrected": -0.16, "RPA+rSE": -0.16, "RPA": -0.11, "r²SCAN+rVV10": -0.16, "rev-vdW-DF2": -0.13, "RPBE-D3": -0.14, "HSE06-D3": -0.16, "ωB97M-V": -0.16}, {"member": "HBr", "note": "0.8 per nm²; no bond to the surface; in r²SCAN+rVV10 its class is unchecked against measurements; in CCSD(T) its class is unchecked against measurements", "CCSD(T)-corrected": -0.17, "RPA+rSE": -0.17, "RPA": -0.12, "r²SCAN+rVV10": -0.17, "rev-vdW-DF2": -0.14, "RPBE-D3": -0.15, "HSE06-D3": -0.19, "ωB97M-V": -0.17}], "agreement": {"margin": 0.05, "all methods": {"on_each_member's_sign": {"agree": 3, "disagree": 0}, "on_each_pair's_order": {"agree": 0, "disagree": 2, "too_close_to_tell": 1}}, "RPA+rSE against CCSD(T)-corrected": {"on_each_member's_sign": {"agree": 3, "disagree": 0}, "on_each_pair's_order": {"agree": 0, "disagree": 0, "too_close_to_tell": 3}, "mean_difference": -0.0333, "mean_absolute_difference_as_percent_of_the_mean_size": 19.6, "mean_absolute_difference_in_changes_between_members_as_percent_of_their_mean_size": null}, "RPA against CCSD(T)-corrected": {"on_each_member's_sign": {"agree": 3, "disagree": 0}, "on_each_pair's_order": {"agree": 0, "disagree": 0, "too_close_to_tell": 3}, "mean_difference": 0.06, "mean_absolute_difference_as_percent_of_the_mean_size": 35.3, "mean_absolute_difference_in_changes_between_members_as_percent_of_their_mean_size": null}, "r²SCAN+rVV10 against CCSD(T)-corrected": {"on_each_member's_sign": {"agree": 3, "disagree": 0}, "on_each_pair's_order": {"agree": 0, "disagree": 0, "too_close_to_tell": 3}, "mean_difference": -0.04, "mean_absolute_difference_as_percent_of_the_mean_size": 23.5, "mean_absolute_difference_in_changes_between_members_as_percent_of_their_mean_size": null}, "rev-vdW-DF2 against CCSD(T)-corrected": {"on_each_member's_sign": {"agree": 3, "disagree": 0}, "on_each_pair's_order": {"agree": 0, "disagree": 0, "too_close_to_tell": 3}, "mean_difference": 0.01, "mean_absolute_difference_as_percent_of_the_mean_size": 17.6, "mean_absolute_difference_in_changes_between_members_as_percent_of_their_mean_size": null}, "RPBE-D3 against CCSD(T)-corrected": {"on_each_member's_sign": {"agree": 3, "disagree": 0}, "on_each_pair's_order": {"agree": 0, "disagree": 0, "too_close_to_tell": 3}, "mean_difference": 0.05, "mean_absolute_difference_as_percent_of_the_mean_size": 29.4, "mean_absolute_difference_in_changes_between_members_as_percent_of_their_mean_size": null}, "HSE06-D3 against CCSD(T)-corrected": {"on_each_member's_sign": {"agree": 3, "disagree": 0}, "on_each_pair's_order": {"agree": 0, "disagree": 0, "too_close_to_tell": 3}, "mean_difference": -0.00333, "mean_absolute_difference_as_percent_of_the_mean_size": 5.9, "mean_absolute_difference_in_changes_between_members_as_percent_of_their_mean_size": null}, "ωB97M-V against CCSD(T)-corrected": {"on_each_member's_sign": {"agree": 3, "disagree": 0}, "on_each_pair's_order": {"agree": 0, "disagree": 0, "too_close_to_tell": 3}, "mean_difference": -0.04, "mean_absolute_difference_as_percent_of_the_mean_size": 23.5, "mean_absolute_difference_in_changes_between_members_as_percent_of_their_mean_size": null}}}]}